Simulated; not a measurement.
{"property": "nucleation of a metal on a surface: a small cluster, flat against heaped", "metal": "Mn", "atoms": 6, "substrate": "α-cristobalite SiO₂(101) with 4.9 single silanols per nm²", "series": ["Mn clusters on α-cristobalite SiO₂(101) with 4.9 single silanols per nm², by the number of atoms", "Clusters of 6 atoms on α-cristobalite SiO₂(101) with 4.9 single silanols per nm², by the metal", "Clusters of 6 Mn atoms, by the substrate"], "slab": "The slab was cut from the bulk crystal, with two sheets of tetrahedra. Its lowest layers are held at the bulk's places, and their cut bonds are capped with H. Its top was annealed with the learned potential PET-MAD-S 1.6, and r²SCAN+rVV10 then chose among several forms. Its cell has 112 atoms.", "method": "Plane-wave PAW DFT, with a dipole correction, a 2×2 k-mesh and 0.03 eV of Gaussian smearing, from which the energies are extrapolated to none. r²SCAN+rVV10 (cutoff 570 eV) chose the structures. PBEsol (510 eV) and rev-vdW-DF2 (510 eV) relaxed those again wherever they give a value, with no wider search. All are on r²SCAN+rVV10's lattice. HSE06+D3(BJ) (510 eV) gives single points on r²SCAN+rVV10's structures. In the DFT code each final energy had a search for lower electronic states with collinear spins, which doesn't try every magnetic order. There is no spin–orbit, zero-point or thermal term, and no vibrations were calculated. The free atom is in each method's lowest state, which needn't be the real atom's.", "search": "The learned potentials PET-MAD-S v1.6.0 and PET-OMat-S v1.0.0 (with D3) and a third one relaxed 510 random, grown and altered starts, and any that split or came within 4.3 Å of its periodic image was dropped. r²SCAN+rVV10 at 450 eV on a 1×1 k-mesh shifted off Γ began to relax 22 of their low structures, and went on with 12, of which 6 had the full settings. A potential also chose some of the relaxations' steps, but every structure here ends on DFT's own forces (at most 0.06 eV/Å, or 0.08 in the other relaxed methods).", "definitions": "A cluster is heaped if an atom sits on top of others, or stands over 1.2 Å above one and clearly further from the slab, so an upright one counts. Any other is called flat, and can be tilted, puckered or even three-dimensional. Either may be a saddle. One under which a bond of the slab has parted counts apart, as reacted. Reactions, alloying and defects weren't searched for. But for their difference, the energies are of the lower of flat and heaped, and a positive binding is a gain.", "known_errors": "This method missed our own marks against measurements. In r²SCAN+rVV10, dimers' binding on metals had a median error of 47% (0.09 eV; always guessing the measured median gives 34%), too strong in 6 of 14, with the right sign in 10 of 11 changes over 0.1 eV. Lone atoms' binding, nearly all on metals, had a median error of 26% (0.53 eV; always guessing the measured median gives 15%), too strong in 21 of 26, with the right sign in 48 of 62 changes over 0.1 eV. Whether the flat cluster of six is the lower gave the observed wetting in 50 of 59 pairs, and wrongly said 'wets' in 9 and 'does not wet' in 0, while guessing that metals alone are wetted gets 50. No nitride, silica or passivated face was among these. A search of twice the effort from another seed, on 25 random pairs of this sort, ended over 0.1 eV lower for 8 of 129 structures and as much higher for 1 (by at most 1.2 eV, or 11% of that one's binding against free atoms). It found 6 forms that the first hadn't, and missed 3. With a denser mesh (and a metal one layer thicker) or a wider sheet, the binding per atom of 12 clusters of four against free atoms moved by at most 0.09 eV (2%). Heaped less flat moved by at most 0.11 eV (10% of its mean size), but for one case whose new search missed the lowest heap, by 2.0 eV.", "doubts": ["Some of these results are doubtful; see the notes after them."], "note": "Its flat form's atoms differ in height by 1.1 Å, so that form isn't a level layer.", "energies_eV": {"binding per atom, against lone adatoms": {"r²SCAN+rVV10": 1.08, "PBEsol": 1.55, "rev-vdW-DF2": 1.28, "HSE06+D3(BJ)": 0.59}, "binding of the last atom, against a lone adatom": {"r²SCAN+rVV10": 1.43, "PBEsol": 2.59, "rev-vdW-DF2": 2.13}, "binding per atom, against free atoms": {"r²SCAN+rVV10": 1.52, "PBEsol": 2.04, "rev-vdW-DF2": 1.66, "HSE06+D3(BJ)": 1.05}, "binding against two clusters, of 4 and 2 atoms": {"r²SCAN+rVV10": 2.49, "PBEsol": 4.14, "rev-vdW-DF2": 3.49, "HSE06+D3(BJ)": 1.59}, "binding against two clusters, of 3 and 3 atoms": {"r²SCAN+rVV10": 3.1, "PBEsol": 4.72, "rev-vdW-DF2": 4.44}}, "agreement_on_the_sign": {"binding per atom, against lone adatoms": "all 4 methods agree"}, "changes_of_form": ["In PBEsol the flat cluster didn't converge.", "In rev-vdW-DF2 the flat cluster became heaped.", "Of the flat structures that r²SCAN+rVV10 followed, 7 became heaped. So the one that is given may be barely stable, or a saddle.", "The methods' values for the heaped cluster are of unlike magnetic states, whose atoms' moments sum to 15.9 μB in r²SCAN+rVV10, 7.8 μB in PBEsol, 15.8 μB in rev-vdW-DF2 and 16.0 μB in HSE06+D3(BJ)."], "reacted_over_the_lowest_intact_in_r²SCAN+rVV10_eV": -1.75, "structures_in_r²SCAN+rVV10": {"surface_cell_ang": [[12.86, 0.0], [-2.05, 12.69]], "flat": {"shape": "planar", "raised_atoms": 0, "distances_between_neighbours_ang": [2.59, 2.64, 2.66, 2.75, 2.79, 2.8, 2.81, 2.84], "each_atom's_nearest_in_the_slab_ang": ["O 2.27, H 2.55", "O 2.25, H 2.47", "H 2.68, H 3.02", "O 2.30, H 2.55", "O 2.31", "H 2.65"], "heights_over_the_clean_slab's_highest_atom_but_H_ang": [1.97, 1.43, 2.54, 1.58, 1.69, 1.9], "largest_move_of_a_slab_atom_but_H_ang": 0.58, "bader_charge_e": 0.61, "atoms'_Hirshfeld_moments_muB": [4.7, -4.6, -4.8, 4.5, 4.7, -4.7], "moment_of_the_cell_muB": 0.0, "highest_filled_and_lowest_empty_level_on_the_mesh_from_the_vacuum_eV": [-3.06, -2.87], "binding_within_the_cluster_lifted_off_and_frozen_eV": 5.14, "binding_of_that_frozen_cluster_to_the_slab_eV": 1.38, "distance_to_its_periodic_image_ang": 5.3, "atoms_from_its_middle_ang": ["Mn 2.96 0.40 0.12", "Mn 2.58 -2.18 -0.42", "Mn 0.62 1.72 0.69", "Mn 0.42 -0.67 -0.27", "Mn -4.63 -0.09 -0.16", "Mn -1.95 0.81 0.05"], "nearest_slab_atoms_ang": ["O 4.02 -2.58 -2.10", "O 4.18 1.22 -1.61", "O 0.46 0.55 -2.21", "O -4.90 -1.86 -1.62", "H 4.63 -1.88 -1.78", "H 5.05 0.94 -1.24", "H -0.14 1.27 -1.84", "H -5.47 -2.60 -1.37", "H -0.28 3.74 -1.37", "O -3.52 -0.44 -3.19", "Si -4.81 -1.40 -3.20"]}, "heaped": {"shape": "three-dimensional", "raised_atoms": 4, "distances_between_neighbours_ang": [2.55, 2.56, 2.59, 2.59, 2.6, 2.61, 2.62, 2.63, 2.66, 2.67, 2.68, 2.69], "each_atom's_nearest_in_the_slab_ang": ["O 4.35", "H 2.74", "O 2.12", "O 4.32", "O 4.66", "O 2.13"], "heights_over_the_clean_slab's_highest_atom_but_H_ang": [4.24, 3.02, 1.78, 2.98, 4.44, 1.57], "largest_move_of_a_slab_atom_but_H_ang": 0.45, "bader_charge_e": 0.16, "atoms'_Hirshfeld_moments_muB": [4.4, 4.4, 4.0, -5.1, 4.3, 4.0], "moment_of_the_cell_muB": 16.0, "highest_filled_and_lowest_empty_level_on_the_mesh_from_the_vacuum_eV": [-3.41, -2.69], "binding_within_the_cluster_lifted_off_and_frozen_eV": 7.62, "binding_of_that_frozen_cluster_to_the_slab_eV": 1.5, "distance_to_its_periodic_image_ang": 10.5, "atoms_from_its_middle_ang": ["Mn -0.96 1.06 1.24", "Mn -1.33 -1.20 0.01", "Mn 0.97 -1.06 -1.22", "Mn 1.31 1.17 -0.03", "Mn 0.81 -0.91 1.43", "Mn -0.80 0.94 -1.43"], "nearest_slab_atoms_ang": ["O 1.68 -1.91 -3.03", "O -2.18 1.63 -2.90", "H -3.08 1.31 -2.76", "H 1.69 -2.88 -3.12", "H -1.54 -1.62 -2.68", "Si 1.82 -1.04 -4.43"]}, "reacted": {"shape": "three-dimensional", "distances_between_neighbours_ang": [2.55, 2.55, 2.58, 2.61, 2.62, 2.62, 2.65, 2.66, 2.72, 2.77, 2.93, 3.03], "each_atom's_nearest_in_the_slab_ang": ["O 1.99", "H 3.43", "H 3.50", "O 3.85", "H 1.79, O 2.10, O 2.19", "H 1.78, O 2.14"], "heights_over_the_clean_slab's_highest_atom_but_H_ang": [1.4, 2.73, 3.4, 3.52, 0.91, 1.24], "slab_bonds_parted": {"H–O": 1}, "largest_move_of_a_slab_atom_but_H_ang": 0.58, "bader_charge_e": 1.36, "atoms'_Hirshfeld_moments_muB": [4.3, -4.5, 4.8, -4.8, -4.1, 4.4], "moment_of_the_cell_muB": 0.0, "highest_filled_and_lowest_empty_level_on_the_mesh_from_the_vacuum_eV": [-3.62, -3.03], "distance_to_its_periodic_image_ang": 9.6, "atoms_from_its_middle_ang": ["Mn -2.01 0.63 -0.80", "Mn -0.67 -1.16 0.53", "Mn 1.47 0.07 1.20", "Mn -0.81 1.37 1.32", "Mn 0.60 0.75 -1.29", "Mn 1.43 -1.67 -0.96"], "nearest_slab_atoms_ang": ["H 1.11 -0.59 -2.34", "O -1.08 1.08 -2.51", "O 2.86 -2.48 -2.33", "O 2.32 1.86 -2.06", "H 3.07 1.64 -1.49", "H 3.81 -2.42 -2.13", "Si -1.29 0.53 -4.00", "Si 2.48 -2.71 -3.93"]}}, "states_in_HSE06+D3(BJ)": {"flat": {"moment_of_the_cell_muB": 0.0, "highest_filled_and_lowest_empty_level_on_the_mesh_from_the_vacuum_eV": [-2.99, -2.68]}, "heaped": {"moment_of_the_cell_muB": 16.0, "highest_filled_and_lowest_empty_level_on_the_mesh_from_the_vacuum_eV": [-3.37, -2.24]}, "clean slab": {"band_edges_from_the_vacuum_on_a_2x2_mesh_through_Gamma_eV": [-9.17, -1.4]}}, "lone_adatom": {"binding_against_the_free_atom_eV": {"r²SCAN+rVV10": 0.44, "PBEsol": 0.48, "rev-vdW-DF2": 0.38, "HSE06+D3(BJ)": 0.46}, "in_r²SCAN+rVV10": {"each_atom's_nearest_in_the_slab_ang": ["O 2.22"], "heights_over_the_clean_slab's_highest_atom_but_H_ang": [1.22], "largest_move_of_a_slab_atom_but_H_ang": 0.44, "bader_charge_e": 0.21, "atoms'_Hirshfeld_moments_muB": [5.0], "moment_of_the_cell_muB": 5.0, "highest_filled_and_lowest_empty_level_on_the_mesh_from_the_vacuum_eV": [-4.33, -2.53]}}, "free_atom's_unpaired_electrons": {"r²SCAN+rVV10": 5.0, "PBEsol": 5.0, "rev-vdW-DF2": 5.0, "HSE06+D3(BJ)": 5.0}, "clean_slab_in_r²SCAN+rVV10": {"band_edges_from_the_vacuum_on_a_2x2_mesh_through_Gamma_eV": [-8.31, -1.59]}, "other_runs": "Those of the lone adatom, the clean slab and the other references are in this pair's record of two atoms, and each smaller cluster's in its own.", "notes_on_the_results": {"doubts": ["Under the flat cluster, a slab atom over 4.5 Å away moved by 1.3 Å, so its energy may include a change of the surface itself.", "Under the heaped cluster, a slab atom over 4.5 Å away moved by 1.3 Å, so its energy may include a change of the surface itself.", "With 6 Mn, a flat structure that was about 0.8 eV lower on the rough settings didn't keep that form as it was relaxed further. So the flat one that is left lies high, and the energies that would rest on it are left out.", "With 3, 4, 5 and 6 Mn a reacted structure lies lower in r²SCAN+rVV10, so the intact ones that the energies use are only metastable.", "The program questioned the state or energy of the lone adatom in HSE06+D3(BJ) (dispersion_reference_change), the flat cluster of 5 in r²SCAN+rVV10 (unconfirmed_state) and the flat cluster in HSE06+D3(BJ) (dispersion_reference_change)."]}, "run_times": ["relaxations with a learned potential, and not DFT, 4 runs (118 atoms): 1 to 52 s each on one shared H100.", "search for a cluster's structures on the learned potential PET-MAD-S v1.6.0 (118 atoms): 1,498 s on 8 vCPUs (AMD EPYC).", "search for a cluster's structures on the learned potential PET-OMat-S v1.0.0 (118 atoms): 995 s on 8 vCPUs (AMD EPYC).", "r²SCAN+rVV10 points of a first look at a cluster (first steps chosen on PET-MAD-S v1.6.0, corrected to them), in the DFT code, 6 runs (118 atoms): 421 to 1,416 s each on 8 vCPUs (AMD EPYC, AMD EPYC 9755, Intel Xeon).", "r²SCAN+rVV10 points of a first look at a cluster (first steps chosen on PET-OMat-S v1.0.0, corrected to them), in the DFT code, 10 runs (118 atoms): 287 to 1,193 s each on 8 vCPUs (AMD EPYC, Intel Xeon).", "r²SCAN+rVV10 points of a first look at a cluster, in the DFT code, 6 runs (118 atoms): 217 to 549 s each on 8 vCPUs (AMD EPYC, AMD EPYC 9755, Intel Xeon).", "r²SCAN+rVV10 points that relax a cluster (first steps chosen on PET-OMat-S v1.0.0, corrected to them), in the DFT code, 6 runs (118 atoms): 742 to 3,162 s each on 8 vCPUs (AMD EPYC, AMD EPYC 9755, Intel Xeon).", "r²SCAN+rVV10 points that relax a cluster, in the DFT code, 5 runs (118 atoms): 153 to 1,078 s each on 8 vCPUs (AMD EPYC).", "r²SCAN+rVV10 points that relax a cluster, with the search for lower states (first steps chosen on PET-OMat-S v1.0.0, corrected to them), in the DFT code, 3 runs (118 atoms): 3,666 to 6,240 s each on 16 vCPUs (Intel Xeon, Intel Xeon 6975P-C).", "r²SCAN+rVV10 points that relax a cluster, with the search for lower states, in the DFT code, 6 runs (118 atoms): 749 to 5,020 s each on 16 vCPUs (AMD EPYC, Intel Xeon).", "r²SCAN+rVV10 points that relax a cluster (first steps chosen on PET-MAD-S v1.6.0, corrected to them), in the DFT code (118 atoms): 1,983 s on 8 vCPUs (AMD EPYC 9755).", "PBEsol points that relax a cluster, with the search for lower states (first steps chosen on PET-OMat-S v1.0.0, corrected to them), in the DFT code (118 atoms): 754 s on 16 vCPUs (AMD EPYC).", "PBEsol points that relax a cluster, with the search for lower states, in the DFT code, 4 runs (118 atoms): 888 to 1,937 s each on 16 vCPUs (AMD EPYC, Intel Xeon).", "rev-vdW-DF2 points that relax a cluster, with the search for lower states (first steps chosen on PET-OMat-S v1.0.0, corrected to them), in the DFT code (118 atoms): 1,523 s on 16 vCPUs (Intel Xeon).", "rev-vdW-DF2 points that relax a cluster, with the search for lower states, in the DFT code, 3 runs (118 atoms): 696 to 1,249 s each on 16 vCPUs (AMD EPYC, Intel Xeon).", "HSE06+D3(BJ) single point of a cluster on its slab, with the search for lower states, in the DFT code, 2 runs (118 atoms): 226 to 258 s each on one H100.", "r²SCAN+rVV10 single points of a cluster lifted off its slab, with the search for lower states, in the DFT code, 2 runs (6 atoms): 473 to 924 s each on 8 vCPUs (AMD EPYC, AMD EPYC 9755)."]}